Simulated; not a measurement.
{"material": "I4/mmm Pt₂Si(101) on C2/m Al₂O₃(100)", "family": "metals on semiconductors and insulators", "design": {"substrate": "Al2O3 C2/m", "film": "Pt2Si", "fit": 1}, "method": "One abrupt interface between two stoichiometric slabs in vacuum, at 0 K, with the film strained to the substrate. Each crystal was relaxed beforehand in r²SCAN+rVV10 in VASP. The learned potential PET-MAD ranked its faces and endings, and with D3 chose the arrangement, and but for a ferromagnet set the film's thinning and inner displacements and each slab's far face, which DFT holds as they are. r²SCAN+rVV10 in our DFT code (PAW, 480 eV, dipole correction) relaxed up to 6 Å on each side of the interface, and the same atoms of each slab alone, for up to three pairs of endings. The values are those of the pair with the highest work of separation less what its two cuts cost in the potential. Band edges are those of the unstrained bulk crystals in HSE06, plus any spin–orbit shift from r²SCAN in VASP, lined up by the atoms' potentials in each slab's middle, and followed to the interface along any field there.", "check_against_measurements": {"summary": "The barriers were compared with published measurements on 249 pairs, whatever face was measured and with a pair's two barriers related by its measured gap, and were 0.45 eV off for electrons and 0.53 for holes (root mean square), with the largest misses on wide gaps. Their differences between two substrates under one metal beat predicting none, though for electrons only narrowly without the gaps of over 5 eV, but those between two metals on one substrate didn't: they were 0.44 eV off against 0.38, though 70% of those measured at 0.2 eV or more had the right sign. The works were compared with those of 62 pairs, mostly from liquid drops on ceramics or glass and then raised by 28% (the median by which the solid metals' calculated surface energies exceed their liquids' measured surface tensions), and were 0.76 J/m² too high on average, most of all on nitrides, SiC and diamond, and their differences were worse than predicting none (1.04 against 0.54 J/m²). The dipole is unchecked. Where two metals' barriers were calculated to differ by 0.65 eV or more, the measured difference was typically a third of that, so a ranking of metals is the calculation's, and may not hold in real contacts. The 25 electron barriers that were calculated at 0.6 eV or less, with 1.5 eV or more for holes, were 0.5 eV too low on average. About a fifth of the library was added after this comparison: most of its magnets, ordered alloys and semimetals, every crystal of over 24 atoms, and those with Pr, Nd or a noble gas. Eleven electron barriers with those metals, seven of them Cr's, were then 0.77 eV off, or 0.43 without Cr on BN, which was 2.2 eV too low. Three more were stopped unfinished.", "properties": {"electron barrier": {"bar": "missed, with an error in a change of substrate of 0.63 eV, against a bar of 0.40 and 1.31 for predicting no change", "least_change_taken_as_resolved": "0.65 eV"}, "hole barrier": {"bar": "missed, with an error in a change of substrate of 0.80 eV, against a bar of 0.40 and 1.71 for predicting no change", "least_change_taken_as_resolved": "0.8 eV"}}, "failed": {"a barrier's change between two metals on one substrate": "an error of 0.44 eV, against a bar of 0.40 and 0.38 for predicting no change", "work of separation": "an error in a change of 1.04 J/m², against a bar of 0.45 and 0.54 for predicting no change"}}, "known_limit": "Against measurements of liquid metals on crystals with a gap, this method's works of separation did worse than predicting no change. They are those of ideal, clean faces, and can be many times the measured ones, above all on diamond, SiC and nitrides. Our DFT code often warns that a k-mesh, which is shifted off Γ, lacks the crystal's symmetry. For 107 bulk crystals with that warning, the HSE06 gaps were within 0.1 eV of VASP's. Its effect on the slabs is untested.", "warnings": ["Nothing tests whether the two crystals would react, or whether this interface could be grown. Other faces, endings or oxygen contents can give very different values."], "substrate": {"formula": "Al2O3", "space_group": "C2/m", "lattice_lengths_A": [11.754, 2.903, 5.61], "face": "(100)", "cells_in_the_ending": 1, "outer_planes_before_relaxing": "AlO₂, Al at 0.9 Å, O₂ at 2.0 Å", "hse06_gap_eV": 6.64, "spin_orbit_coupling_included": false, "bare_ionisation_energy_eV": 7.94, "bare_electron_affinity_eV": 1.3}, "film": {"formula": "Pt2Si", "space_group": "I4/mmm", "lattice_lengths_A": [3.938, 3.938, 5.954], "face": "(101)", "cells_in_the_ending": 1, "outer_planes_before_relaxing": "Pt, Si at 0.8 Å, Pt at 1.6 Å", "bare_work_function_eV": 4.96}, "fit": "6 cells of Pt₂Si(101) on 5 of Al₂O₃(100), with [11-1] along [02-1], in 81.4 Å² and 272 atoms; the film is strained by −0.9% and −2.5% in the plane and +2.2% along its normal", "values": {"electron_barrier_eV": 3.14, "hole_barrier_eV": 3.5, "work_of_separation_J_per_m2": 0.6, "shortest_distance_across_A": 2.55, "interface_dipole_eV": 0.52}, "standard_errors": {}, "definitions": {"electron_barrier_eV": "The substrate's conduction edge less the Fermi level.", "hole_barrier_eV": "The Fermi level less the substrate's valence edge.", "work_of_separation_J_per_m2": "The energy to part the interface into two relaxed slabs, with the film still strained.", "shortest_distance_across_A": "The shortest distance between an atom of the substrate and one of the film.", "interface_dipole_eV": "How far joining raises the film's levels against the substrate's, from where a common vacuum level puts them."}, "search": ["the learned potential PET-MAD, with D3's dispersion, relaxed 32 placings, and has a work of separation of 0.65 J/m² for this one", "Al₂O₃ ends, before relaxing and in one cell of its face, in AlO₂, Al at 0.9 Å, O₂ at 2.0 Å", "Pt₂Si ends, before relaxing and in one cell of its face, in Pt, Si at 0.8 Å, Pt at 1.6 Å"], "other_endings": [], "bonding": "shortest distance across 2.55 Å (Pt–O, the film's atom first); contacts within 1.17 times their covalent radii and 0.7 Å of both atoms' shortest: Pt–Al 2.5 per nm² at 2.90 Å", "structure": {"cell_A": [[-5.806, 5.61, 0.0], [-8.709, -5.61, 0.0], [0.0, 0.0, 48.0]], "symbols": "O O Al Al O O Al Al O O O O Al Al O O Al Al O O O O Al Al O O Al Al O O O O Al Al O O Al Al O O O O Al Al O O Al Al O O O O Al Al O O Al Al O O O O Al Al O O Al Al O O O O Al Al O O Al Al O O O O Al Al O O Al Al O O O O Al Al O O Al Al O O O O Al Al O O Al Al O O O O Al Al O O Al Al O O O O Al Al O O Al Al O O O O Al Al O O Al Al O O O O Al Al O O Al Al O O O O Al Al O O Al Al O O O O Al Al O O Al Al O O O O Al Al O O Al Al O O O O Al Al O O Al Al O O O O Al Al O O Al Al O O Pt Si Pt Pt Si Pt Pt Si Pt Pt Si Pt Pt Si Pt Pt Si Pt Pt Si Pt Pt Si Pt Pt Si Pt Pt Si Pt Pt Si Pt Pt Si Pt Pt Si Pt Pt Si Pt Pt Si Pt Pt Si Pt Pt Si Pt Pt Si Pt Pt Si Pt Pt Si Pt Pt Si Pt Pt Si Pt Pt Si Pt Pt Si Pt", "substrate_atoms": 200, "positions_from_the_learned_potential_A": [[-10.16, 1.14, 6.55], [-4.35, -1.3, 6.57], [-5.81, -0.08, 6.81], [-10.16, 2.72, 7.39], [-5.81, -2.91, 8.4], [-5.8, -0.05, 8.63], [-4.35, -0.09, 9.59], [-5.8, -2.81, 10.28], [-4.35, -1.64, 10.38], [-10.16, 1.45, 10.48], [-5.81, -2.97, 12.23], [-8.71, 0.11, 12.36], [-10.16, 1.28, 12.4], [-5.81, -1.45, 13.17], [-4.35, -1.5, 14.15], [-10.16, 1.41, 14.26], [-11.61, 1.36, 15.24], [-4.35, -1.37, 16.01], [-5.81, -0.2, 16.05], [-8.71, 2.88, 16.18], [-4.35, -1.55, 17.93], [-10.16, 1.53, 18.06], [-5.81, -2.9, 18.1], [-4.35, -0.02, 18.87], [-5.81, -0.07, 19.85], [-5.81, -2.78, 19.96], [-10.16, 2.78, 20.94], [-11.61, 0.05, 21.71], [-10.16, 1.23, 21.75], [-4.35, -1.3, 21.88], [-5.81, -0.12, 23.65], [-8.71, 2.97, 23.75], [-4.35, -1.47, 23.81], [-11.61, 1.42, 24.51], [-10.17, 1.37, 25.5], [-4.36, -1.38, 25.7], [-2.9, -1.4, 26.69], [-10.14, 1.42, 27.31], [-8.72, 2.64, 27.52], [-8.74, 0.17, 27.55], [-7.26, 1.14, 6.55], [-7.26, 4.31, 6.57], [-2.9, -0.08, 6.81], [-7.26, 2.72, 7.39], [-8.71, 2.7, 8.4], [-2.9, -0.05, 8.63], [-1.45, -0.09, 9.59], [-8.71, 2.8, 10.28], [-7.26, 3.97, 10.38], [-7.26, 1.45, 10.48], [-8.71, 2.64, 12.23], [-5.81, 0.11, 12.36], [-7.26, 1.28, 12.4], [-2.9, -1.45, 13.17], [-7.26, 4.11, 14.15], [-7.26, 1.41, 14.26], [-8.71, 1.36, 15.24], [-7.26, 4.23, 16.01], [-2.9, -0.2, 16.05], [-5.81, 2.88, 16.18], [-7.26, 4.06, 17.93], [-7.26, 1.53, 18.06], [-8.71, 2.71, 18.1], [-1.45, -0.02, 18.87], [-2.9, -0.07, 19.85], [-8.71, 2.83, 19.96], [-7.26, 2.78, 20.94], [-8.71, 0.05, 21.71], [-7.26, 1.23, 21.75], [-7.26, 4.31, 21.88], [-2.91, -0.12, 23.64], [-5.81, 2.96, 23.76], [-7.26, 4.14, 23.81], [-8.7, 1.41, 24.54], [-7.26, 1.37, 25.53], [-7.26, 4.24, 25.69], [-5.81, 4.22, 26.68], [-7.25, 1.41, 27.39], [-5.8, 2.65, 27.51], [-5.8, 0.17, 27.56], [-4.35, 1.14, 6.55], [-13.06, -1.3, 6.57], [-5.81, 5.53, 6.81], [-4.35, 2.72, 7.39], [-5.81, 2.7, 8.4], [-5.8, 5.56, 8.63], [-13.06, -0.09, 9.59], [-5.8, 2.8, 10.28], [-4.35, 3.97, 10.38], [-4.35, 1.45, 10.48], [-5.81, 2.64, 12.23], [-2.9, 0.11, 12.36], [-4.35, 1.28, 12.4], [-5.81, 4.16, 13.17], [-4.35, 4.11, 14.15], [-4.35, 1.41, 14.26], [-5.81, 1.36, 15.24], [-13.06, -1.37, 16.01], [-5.81, 5.41, 16.05], [-11.61, -2.73, 16.18], [-4.35, 4.06, 17.93], [-4.35, 1.53, 18.06], [-5.81, 2.71, 18.1], [-13.06, -0.02, 18.87], [-5.81, 5.54, 19.85], [-5.81, 2.83, 19.96], [-4.35, 2.78, 20.94], [-5.81, 0.05, 21.71], [-4.35, 1.23, 21.75], [-13.06, -1.3, 21.88], [-5.8, 5.48, 23.63], [-11.61, -2.64, 23.75], [-4.36, 4.13, 23.8], [-5.8, 1.41, 24.57], [-4.35, 1.38, 25.53], [-13.06, -1.36, 25.69], [-11.61, -1.41, 26.68], [-4.35, 1.4, 27.39], [-2.87, 2.63, 27.5], [-2.87, 0.17, 27.53], [-1.45, 1.14, 6.55], [-10.16, -1.3, 6.57], [-11.61, -0.08, 6.81], [-10.16, -2.89, 7.39], [-2.9, 2.7, 8.4], [-11.61, -0.05, 8.63], [-10.16, -0.09, 9.59], [-2.9, 2.8, 10.28], [-10.16, -1.64, 10.38], [-10.16, -4.16, 10.48], [-2.9, 2.64, 12.23], [-8.71, -5.5, 12.36], [-1.45, 1.28, 12.4], [-11.61, -1.45, 13.17], [-10.16, -1.5, 14.15], [-10.16, -4.2, 14.26], [-2.9, 1.36, 15.24], [-10.16, -1.37, 16.01], [-11.61, -0.2, 16.05], [-8.71, -2.73, 16.18], [-10.16, -1.55, 17.93], [-10.16, -4.08, 18.06], [-2.9, 2.71, 18.1], [-10.16, -0.02, 18.87], [-11.61, -0.07, 19.85], [-11.61, -2.78, 19.96], [-10.16, -2.83, 20.94], [-2.9, 0.05, 21.71], [-1.45, 1.23, 21.75], [-10.16, -1.3, 21.88], [-11.61, -0.13, 23.63], [-8.7, -2.63, 23.74], [-10.16, -1.47, 23.8], [-2.91, 1.41, 24.54], [-1.44, 1.39, 25.49], [-10.16, -1.37, 25.7], [-8.71, -1.38, 26.69], [-1.46, 1.38, 27.3], [-8.71, -2.96, 27.55], [-8.7, -5.42, 27.53], [-7.26, -4.47, 6.55], [-7.26, -1.3, 6.57], [-8.71, -0.08, 6.81], [-7.26, -2.89, 7.39], [-8.71, -2.91, 8.4], [-8.71, -0.05, 8.63], [-7.26, -0.09, 9.59], [-8.71, -2.81, 10.28], [-7.26, -1.64, 10.38], [-7.26, -4.16, 10.48], [-8.71, -2.97, 12.23], [-11.61, 0.11, 12.36], [-7.26, -4.33, 12.4], [-8.71, -1.45, 13.17], [-7.26, -1.5, 14.15], [-7.26, -4.2, 14.26], [-8.71, -4.25, 15.24], [-7.26, -1.37, 16.01], [-8.71, -0.2, 16.05], [-5.81, -2.73, 16.18], [-7.26, -1.55, 17.93], [-7.26, -4.08, 18.06], [-8.71, -2.9, 18.1], [-7.26, -0.02, 18.87], [-8.71, -0.07, 19.85], [-8.71, -2.78, 19.96], [-7.26, -2.83, 20.94], [-8.71, -5.56, 21.71], [-7.26, -4.38, 21.75], [-7.26, -1.3, 21.88], [-8.71, -0.12, 23.64], [-5.81, -2.64, 23.74], [-7.25, -1.46, 23.81], [-8.7, -4.2, 24.51], [-7.25, -4.23, 25.5], [-7.26, -1.38, 25.71], [-5.8, -1.39, 26.71], [-7.26, -4.21, 27.32], [-5.81, -2.99, 27.53], [-11.61, 0.16, 27.57], [-4.47, 3.97, 41.45], [-8.04, -5.06, 40.88], [-11.56, -0.08, 39.91], [-8.0, -5.05, 38.32], [-11.58, -0.06, 37.47], [-4.52, 4.0, 36.63], [-11.7, -0.02, 34.98], [-4.63, 4.03, 34.14], [-8.21, -4.99, 33.31], [-4.64, 4.07, 31.69], [-6.25, 2.5, 30.7], [-11.78, 0.02, 30.08], [-9.3, -0.7, 41.45], [-9.97, 1.48, 40.88], [-7.69, 0.86, 39.91], [-9.94, 1.49, 38.32], [-7.71, 0.88, 37.47], [-9.36, -0.68, 36.63], [-7.83, 0.91, 34.98], [-9.47, -0.64, 34.14], [-10.15, 1.55, 33.3], [-9.5, -0.63, 31.68], [-11.09, -2.15, 30.73], [-7.88, 0.94, 30.12], [-5.43, 0.23, 41.45], [-6.1, 2.42, 40.88], [-3.82, 1.79, 39.91], [-6.07, 2.43, 38.32], [-3.84, 1.81, 37.47], [-5.49, 0.26, 36.63], [-3.96, 1.85, 34.98], [-5.6, 0.3, 34.13], [-6.28, 2.48, 33.29], [-5.63, 0.3, 31.68], [-7.23, -1.25, 30.73], [-4.01, 1.86, 30.18], [-1.56, 1.17, 41.45], [-10.94, -2.26, 40.88], [-8.66, -2.88, 39.91], [-10.9, -2.25, 38.32], [-8.68, -2.86, 37.47], [-1.62, 1.19, 36.63], [-8.8, -2.83, 34.98], [-1.73, 1.23, 34.14], [-11.12, -2.19, 33.3], [-1.75, 1.26, 31.7], [-3.35, -0.32, 30.71], [-8.87, -2.81, 30.1], [-6.4, -3.51, 41.45], [-7.07, -1.32, 40.88], [-4.79, -1.95, 39.91], [-7.03, -1.31, 38.32], [-4.81, -1.93, 37.47], [-6.45, -3.48, 36.63], [-4.92, -1.89, 34.98], [-6.56, -3.44, 34.14], [-7.25, -1.25, 33.3], [-6.59, -3.42, 31.7], [-8.19, -4.97, 30.77], [-4.99, -1.88, 30.12], [-8.34, 3.04, 41.45], [-3.2, -0.39, 40.88], [-6.72, 4.6, 39.91], [-3.16, -0.38, 38.32], [-6.75, 4.62, 37.47], [-8.39, 3.06, 36.63], [-6.86, 4.65, 34.98], [-8.5, 3.1, 34.13], [-3.38, -0.32, 33.29], [-8.53, 3.11, 31.68], [-10.14, 1.55, 30.76], [-6.92, 4.68, 30.17]], "relaxed_positions_A": [[-10.16, 1.14, 6.55], [-4.35, -1.3, 6.57], [-5.81, -0.08, 6.81], [-10.16, 2.72, 7.39], [-5.81, -2.91, 8.4], [-5.8, -0.05, 8.63], [-4.35, -0.09, 9.59], [-5.8, -2.81, 10.28], [-4.35, -1.64, 10.38], [-10.16, 1.45, 10.48], [-5.81, -2.97, 12.23], [-8.71, 0.11, 12.36], [-10.16, 1.28, 12.4], [-5.81, -1.45, 13.17], [-4.35, -1.5, 14.15], [-10.16, 1.41, 14.26], [-11.61, 1.36, 15.24], [-4.35, -1.37, 16.01], [-5.81, -0.2, 16.05], [-8.71, 2.88, 16.18], [-4.35, -1.55, 17.93], [-10.16, 1.53, 18.06], [-5.81, -2.9, 18.1], [-4.35, -0.02, 18.87], [-5.81, -0.07, 19.85], [-5.81, -2.78, 19.96], [-10.16, 2.78, 20.94], [-11.61, 0.05, 21.71], [-10.16, 1.23, 21.75], [-4.35, -1.3, 21.88], [-5.81, -0.12, 23.64], [-8.71, 2.97, 23.75], [-4.35, -1.47, 23.82], [-11.61, 1.42, 24.53], [-10.17, 1.37, 25.5], [-4.36, -1.38, 25.7], [-2.9, -1.39, 26.69], [-10.15, 1.42, 27.32], [-8.72, 2.64, 27.5], [-8.73, 0.18, 27.55], [-7.26, 1.14, 6.55], [-7.26, 4.31, 6.57], [-2.9, -0.08, 6.81], [-7.26, 2.72, 7.39], [-8.71, 2.7, 8.4], [-2.9, -0.05, 8.63], [-1.45, -0.09, 9.59], [-8.71, 2.8, 10.28], [-7.26, 3.97, 10.38], [-7.26, 1.45, 10.48], [-8.71, 2.64, 12.23], [-5.81, 0.11, 12.36], [-7.26, 1.28, 12.4], [-2.9, -1.45, 13.17], [-7.26, 4.11, 14.15], [-7.26, 1.41, 14.26], [-8.71, 1.36, 15.24], [-7.26, 4.23, 16.01], [-2.9, -0.2, 16.05], [-5.81, 2.88, 16.18], [-7.26, 4.06, 17.93], [-7.26, 1.53, 18.06], [-8.71, 2.71, 18.1], [-1.45, -0.02, 18.87], [-2.9, -0.07, 19.85], [-8.71, 2.83, 19.96], [-7.26, 2.78, 20.94], [-8.71, 0.05, 21.71], [-7.26, 1.23, 21.75], [-7.26, 4.31, 21.88], [-2.9, -0.12, 23.64], [-5.81, 2.96, 23.76], [-7.26, 4.13, 23.82], [-8.7, 1.41, 24.55], [-7.26, 1.37, 25.53], [-7.26, 4.24, 25.69], [-5.81, 4.22, 26.69], [-7.25, 1.41, 27.38], [-5.8, 2.64, 27.5], [-5.81, 0.17, 27.55], [-4.35, 1.14, 6.55], [-13.06, -1.3, 6.57], [-5.81, 5.53, 6.81], [-4.35, 2.72, 7.39], [-5.81, 2.7, 8.4], [-5.8, 5.56, 8.63], [-13.06, -0.09, 9.59], [-5.8, 2.8, 10.28], [-4.35, 3.97, 10.38], [-4.35, 1.45, 10.48], [-5.81, 2.64, 12.23], [-2.9, 0.11, 12.36], [-4.35, 1.28, 12.4], [-5.81, 4.16, 13.17], [-4.35, 4.11, 14.15], [-4.35, 1.41, 14.26], [-5.81, 1.36, 15.24], [-13.06, -1.37, 16.01], [-5.81, 5.41, 16.05], [-11.61, -2.73, 16.18], [-4.35, 4.06, 17.93], [-4.35, 1.53, 18.06], [-5.81, 2.71, 18.1], [-13.06, -0.02, 18.87], [-5.81, 5.54, 19.85], [-5.81, 2.83, 19.96], [-4.35, 2.78, 20.94], [-5.81, 0.05, 21.71], [-4.35, 1.23, 21.75], [-13.06, -1.3, 21.88], [-5.8, 5.48, 23.63], [-11.61, -2.64, 23.75], [-4.35, 4.13, 23.82], [-5.81, 1.41, 24.57], [-4.35, 1.38, 25.53], [-13.06, -1.36, 25.7], [-11.61, -1.41, 26.69], [-4.36, 1.4, 27.38], [-2.88, 2.63, 27.51], [-2.89, 0.17, 27.53], [-1.45, 1.14, 6.55], [-10.16, -1.3, 6.57], [-11.61, -0.08, 6.81], [-10.16, -2.89, 7.39], [-2.9, 2.7, 8.4], [-11.61, -0.05, 8.63], [-10.16, -0.09, 9.59], [-2.9, 2.8, 10.28], [-10.16, -1.64, 10.38], [-10.16, -4.16, 10.48], [-2.9, 2.64, 12.23], [-8.71, -5.5, 12.36], [-1.45, 1.28, 12.4], [-11.61, -1.45, 13.17], [-10.16, -1.5, 14.15], [-10.16, -4.2, 14.26], [-2.9, 1.36, 15.24], [-10.16, -1.37, 16.01], [-11.61, -0.2, 16.05], [-8.71, -2.73, 16.18], [-10.16, -1.55, 17.93], [-10.16, -4.08, 18.06], [-2.9, 2.71, 18.1], [-10.16, -0.02, 18.87], [-11.61, -0.07, 19.85], [-11.61, -2.78, 19.96], [-10.16, -2.83, 20.94], [-2.9, 0.05, 21.71], [-1.45, 1.23, 21.75], [-10.16, -1.3, 21.88], [-11.61, -0.13, 23.63], [-8.7, -2.64, 23.74], [-10.16, -1.47, 23.82], [-2.91, 1.41, 24.55], [-1.44, 1.39, 25.5], [-10.15, -1.37, 25.7], [-8.71, -1.38, 26.71], [-1.46, 1.38, 27.32], [-8.71, -2.97, 27.55], [-8.7, -5.42, 27.53], [-7.26, -4.47, 6.55], [-7.26, -1.3, 6.57], [-8.71, -0.08, 6.81], [-7.26, -2.89, 7.39], [-8.71, -2.91, 8.4], [-8.71, -0.05, 8.63], [-7.26, -0.09, 9.59], [-8.71, -2.81, 10.28], [-7.26, -1.64, 10.38], [-7.26, -4.16, 10.48], [-8.71, -2.97, 12.23], [-11.61, 0.11, 12.36], [-7.26, -4.33, 12.4], [-8.71, -1.45, 13.17], [-7.26, -1.5, 14.15], [-7.26, -4.2, 14.26], [-8.71, -4.25, 15.24], [-7.26, -1.37, 16.01], [-8.71, -0.2, 16.05], [-5.81, -2.73, 16.18], [-7.26, -1.55, 17.93], [-7.26, -4.08, 18.06], [-8.71, -2.9, 18.1], [-7.26, -0.02, 18.87], [-8.71, -0.07, 19.85], [-8.71, -2.78, 19.96], [-7.26, -2.83, 20.94], [-8.71, -5.56, 21.71], [-7.26, -4.38, 21.75], [-7.26, -1.3, 21.88], [-8.71, -0.12, 23.64], [-5.81, -2.64, 23.75], [-7.26, -1.47, 23.82], [-8.7, -4.2, 24.52], [-7.26, -4.23, 25.51], [-7.26, -1.39, 25.71], [-5.81, -1.39, 26.71], [-7.26, -4.21, 27.33], [-5.81, -2.98, 27.52], [-11.61, 0.17, 27.56], [-4.43, 3.95, 41.52], [-8.01, -5.09, 40.95], [-11.53, -0.1, 39.98], [-7.97, -5.07, 38.38], [-11.55, -0.08, 37.53], [-4.49, 3.98, 36.7], [-11.67, -0.04, 35.04], [-4.62, 4.02, 34.19], [-8.2, -5.0, 33.35], [-4.65, 4.08, 31.7], [-6.27, 2.5, 30.78], [-11.78, 0.04, 30.1], [-9.27, -0.72, 41.52], [-9.94, 1.46, 40.95], [-7.66, 0.84, 39.98], [-9.91, 1.47, 38.38], [-7.68, 0.85, 37.53], [-9.33, -0.7, 36.7], [-7.8, 0.89, 35.04], [-9.45, -0.66, 34.2], [-10.14, 1.54, 33.35], [-9.51, -0.63, 31.71], [-11.1, -2.15, 30.8], [-7.9, 0.95, 30.17], [-5.4, 0.21, 41.52], [-6.07, 2.39, 40.95], [-3.79, 1.77, 39.98], [-6.04, 2.41, 38.38], [-3.81, 1.79, 37.53], [-5.45, 0.24, 36.7], [-3.93, 1.83, 35.04], [-5.58, 0.28, 34.19], [-6.27, 2.48, 33.32], [-5.65, 0.3, 31.71], [-7.25, -1.25, 30.81], [-4.03, 1.87, 30.22], [-1.53, 1.15, 41.52], [-10.91, -2.28, 40.95], [-8.63, -2.9, 39.98], [-10.87, -2.27, 38.38], [-8.65, -2.89, 37.53], [-1.58, 1.17, 36.7], [-8.76, -2.85, 35.04], [-1.71, 1.22, 34.19], [-11.11, -2.2, 33.35], [-1.75, 1.27, 31.72], [-3.37, -0.32, 30.81], [-8.88, -2.79, 30.11], [-6.37, -3.53, 41.52], [-7.04, -1.35, 40.95], [-4.76, -1.97, 39.98], [-7.0, -1.33, 38.38], [-4.78, -1.95, 37.53], [-6.42, -3.5, 36.7], [-4.89, -1.91, 35.04], [-6.55, -3.46, 34.2], [-7.24, -1.26, 33.34], [-6.61, -3.43, 31.72], [-8.2, -4.96, 30.82], [-5.0, -1.87, 30.16], [-8.3, 3.02, 41.52], [-3.17, -0.41, 40.95], [-6.69, 4.58, 39.98], [-3.13, -0.4, 38.38], [-6.72, 4.59, 37.53], [-8.36, 3.04, 36.7], [-6.83, 4.63, 35.04], [-8.48, 3.09, 34.19], [-3.37, -0.33, 33.33], [-8.54, 3.12, 31.71], [-10.16, 1.56, 30.84], [-6.93, 4.69, 30.2]], "largest_force_eV_per_A": 0.043}, "run_times": ["structure search with the learned potential PET-MAD and D3 (272 atoms): 803 s on 16 vCPUs (AMD EPYC).", "r²SCAN+rVV10 potentials and edges of a bulk crystal in our DFT code (10 atoms): 5 s on 16 vCPUs (Intel Xeon).", "HSE06 band edges of a bulk crystal in our DFT code (10 atoms): 27 s on 16 vCPUs (Intel Xeon).", "r²SCAN+rVV10 relaxation of a slab in our DFT code, 3 runs (72 to 272 atoms): 81 to 756 s each on 16 vCPUs (AMD EPYC).", "r²SCAN+rVV10 single point of a slab in our DFT code (272 atoms): 270 s on 60 vCPUs (AMD EPYC).", "r²SCAN+rVV10 single point of a slab in our DFT code, 2 runs (72 to 200 atoms): 65 to 158 s each on 16 vCPUs (AMD EPYC)."]}